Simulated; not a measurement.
{"formula": "GaZrF5", "space_group": "P2_1/c", "property": "elastic stiffness", "method": {"name": "r²SCAN, from the stresses under strains of about 1% with the atoms relaxed, at 0 K", "program": "dft", "known_error": "In our tests of r²SCAN on semiconductors and insulators without moments, the bulk modulus was typically 6% from the measured one (167 crystals), and the shear modulus 4%, mostly too high (57)."}, "notes": ["The constants are the independent ones, in Voigt's notation, with x along a and y in the plane of a and b.", "The first three moduli are a polycrystal's, as Hill's means of Reuss's and Voigt's bounds, and they give the sound speeds and the Debye temperature. The hydrostatic bulk modulus is a single crystal's, in the limit of zero pressure. The minimum conductivity is Cahill's estimate of what vibrations alone would carry in the same solid fully disordered, at high temperature, and isn't the crystal's.", "An elastically stable crystal can still have unstable vibrations.", "The remaining notes are on the crystal's structure and ground state.", "The gap of a halide in r²SCAN is typically 25 to 35% too narrow, by our tests."], "caution": "Some of these results are doubtful; see the notes after them.", "values": {"bulk_modulus_GPa": 43.4, "shear_modulus_GPa": 23.7, "young_modulus_GPa": 60.2, "poisson_ratio": 0.27, "elastically_stable": true, "elastic_constants_GPa": {"C11": 43.5, "C12": 25.1, "C13": 25.3, "C22": 115, "C23": 55.4, "C33": 126, "C44": 56.8, "C55": 17.1, "C66": 19.6, "C15": -5.3, "C25": -17.9, "C35": -30.6, "C46": -18.7}, "density_g_per_cm3": 4.25, "hydrostatic_bulk_modulus_GPa": 31.7, "bulk_modulus_bounds_GPa": [31.7, 55.1], "shear_modulus_bounds_GPa": [16.8, 30.6], "universal_anisotropy_index": 4.8, "bulk_over_shear_modulus": 1.83, "young_moduli_along_x_y_z_GPa": [36.0, 83.2, 62.1], "linear_compressibilities_along_x_y_z_per_TPa": [18.6, 4.57, 8.44], "longitudinal_sound_speed_km_per_s": 4.2, "transverse_sound_speed_km_per_s": 2.36, "mean_sound_speed_km_per_s": 2.63, "debye_temperature_K": 322, "minimum_lattice_thermal_conductivity_W_per_m_K": 0.84}, "structure": {"cell": {"a": 6.698, "b": 8.001, "c": 7.87, "beta": 108.39}, "sites": [["Ga", "4e", 0.0295, 0.0984, 0.3353], ["Zr", "4e", 0.4911, 0.6607, 0.6622], ["F", "4e", 0.1843, 0.7084, 0.6405], ["F", "4e", 0.2017, 0.2236, 0.715], ["F", "4e", 0.3118, -0.002, 0.9516], ["F", "4e", 0.4816, 0.5632, 0.2054], ["F", "4e", 0.4983, 0.213, 0.5628]], "relaxed_in": "r²SCAN", "starting_structure": "a guess, made by putting other elements into another crystal's structure, and relaxing or resizing it with learned potentials"}, "ground_state": {"method": "r²SCAN", "program": "dft", "energy_above_hull_meV_per_atom": 90, "magnetic_order": "none"}, "notes_on_the_results": {"notes": ["The crystal is so anisotropic that its polycrystal's moduli are only a rough guide.", "The remaining notes are on the crystal's structure and ground state.", "The crystal's relaxation moved far from the starting structure."]}, "run_times": {"this_property": ["r²SCAN relaxation in a fixed cell for the elastic constants, 9 runs (28 atoms, 48 k-points): from 11 s (1 step) to 48 s (6 steps) on 16 vCPUs (Intel Xeon), summing to 5.8 min."]}}